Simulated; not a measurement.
{"formula": "FrBaTaS4", "space_group": "P2_1/m", "property": "Bader charges", "method": {"name": "r²SCAN+rVV10, with Bader's analysis of the density", "program": "our DFT code", "known_error": "In our tests on over 100 crystals, our DFT code's and VASP's mean charges of an element differed by 0.01 e in the median, and by about 0.3 e at most, in perchlorates, where our DFT code's match a calculation with all the electrons."}, "notes": ["Sites are numbered by element in the order of the structure's list, and are given only where an element's atoms differ by 0.05 e or more.", "A Bader charge is not an oxidation state: in a salt it's usually smaller, and in an alloy it also counts how the atoms share the space.", "Our own script averages the atoms' charges, and gives any maximum of the density on a bond between two like atoms of a non-metal or metalloid to those atoms.", "The values leave out spin–orbit coupling.", "The remaining notes are on the crystal's structure and ground state.", "Nearly all the compounds of Fr from which the hull is built are copies of like elements' compounds, so a missing competing phase is likelier than usual.", "The gap in r²SCAN+rVV10 is typically 20 to 30% too narrow, by our tests."], "values": {"mean_charges_e": {"Fr": 0.85, "Ba": 1.51, "Ta": 2.03, "S": -1.1}, "charges_of_unlike_sites_e": {"S1": -1.14, "S2": -1.09, "S3": -1.08}, "mean_basin_volumes_Å3": {"Fr": 43.4, "Ba": 27.1, "Ta": 14.3, "S": 35.3}}, "structure": {"cell": {"a": 6.807, "b": 7.074, "c": 10.044, "beta": 110.75}, "sites": [["Fr", "2e", 0.1551, 0.25, 0.4134], ["Ba", "2e", 0.2825, 0.25, 0.972], ["Ta", "2e", 0.6736, 0.25, 0.7989], ["S", "2e", 0.857, 0.25, 0.0382], ["S", "2e", 0.8971, 0.25, 0.6777], ["S", "4f", 0.5395, 0.0061, 0.2482]], "relaxed_in": "r²SCAN+rVV10", "starting_structure": "a guess, made by putting other elements into another crystal's structure, with its cell estimated from like compounds, by learned potentials and a fit to DFT's volumes"}, "ground_state": {"method": "r²SCAN+rVV10", "program": "our DFT code", "energy_above_hull_meV_per_atom": 0, "magnetic_order": "none"}, "run_times": {"this_property": ["Our DFT code, r²SCAN+rVV10 single point with Bader charges (14 atoms, 90 k-points): 22 s on 16 vCPUs (Intel Xeon)."]}}